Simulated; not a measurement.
{"formula": "RaSr2Sb2", "space_group": "P-3m1", "property": "effective masses", "method": {"name": "r²SCAN+rVV10 without spin–orbit coupling or phonons, as the bare bands' conductivity masses, averaged over each edge's carriers at 300 K", "program": "The DFT code and BoltzTraP2 26.3.1", "known_error": "In our tests against HSE06 with spin–orbit coupling, r²SCAN's mean masses were 8% off for the electrons of 12 semiconductors and 13% off for the holes of nine, which were mostly too light."}, "notes": ["A carrier's mass is the harmonic mean over directions.", "The distance to the next band is the least at one k-point, among the states within 0.1 eV of the edge.", "Spin–orbit coupling on its heavy atoms can change the masses markedly.", "The remaining notes are on the crystal's structure and ground state.", "Nearly all the compounds of Ra from which the hull is built are copies of like elements' compounds, so a missing competing phase is likelier than usual.", "The gap in r²SCAN+rVV10 is typically 20 to 30% too narrow, by our tests."], "values": {"electron_mass_mₑ": 0.64, "electron_masses_by_direction_mₑ": {"in the ab plane": 0.61, "along c": 0.7}, "electron_density_of_states_mass_mₑ": 1.3, "effective_density_of_conduction_states_at_300_K_per_cm3": 3.9e+19, "conduction_bottom_at": "M", "distance_to_the_next_conduction_band_eV": 0.96, "hole_mass_mₑ": 1.4, "hole_masses_by_direction_mₑ": {"in the ab plane": 2.3, "along c": 0.82}, "hole_density_of_states_mass_mₑ": 3.0, "effective_density_of_valence_states_at_300_K_per_cm3": 1.3e+20, "valence_top_at": "Γ", "distance_to_the_next_valence_band_eV": 0.1}, "structure": {"cell": {"a": 5.447, "c": 8.529}, "sites": [["Ra", "1a", 0, 0, 0], ["Sr", "2d", "1/3", "2/3", 0.3556], ["Sb", "2d", "1/3", "2/3", 0.7557]], "relaxed_in": "r²SCAN+rVV10", "starting_structure": "a guess, made by putting other elements into another crystal's structure, with its cell estimated from like compounds, by learned potentials and a fit to DFT's volumes"}, "ground_state": {"method": "r²SCAN+rVV10", "program": "dft", "energy_above_hull_meV_per_atom": 0, "magnetic_order": "none"}, "run_times": {"this_property": ["r²SCAN+rVV10 single point with band energies (5 atoms, 75 k-points, bands at 38 k-points): 16 s on 4 vCPUs (Intel Xeon).", "r²SCAN+rVV10 single point with band energies, 4 runs (5 atoms, 75 k-points): from 8 s (bands at 320 k-points) to 15 s (bands at 230 k-points) on 16 vCPUs, summing to 50 s.", "BoltzTraP2, band interpolation and Boltzmann transport (5 atoms, 5 bands, 487 irreducible k-points): 5 s on 4 vCPUs (AMD EPYC).", "Together these used 15 vCPU-minutes."]}}